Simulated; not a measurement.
{"material": "amorphous Ge₃₇Ga₁₃Se₄₁.₅S₈.₅", "family": "chalcogenide glasses", "design": {"Ge": 37, "As": 0, "Sb": 0, "Si": 0, "Ga": 13, "chalcogens": {"Se": 83, "S": 17}}, "nominal_atomic_percent": {"Ge": 37, "Ga": 13, "Se": 41.5, "S": 8.5}, "method": "One small cell of this glass, which a learned potential quenched from the melt. r²SCAN-D3 in the DFT code relaxed the atoms without spin, in a cell whose volume the potential had set, and HSE06 was run on the result. A gap lies between a cell's highest filled and lowest empty levels at Γ. The gap without tail states leaves about four orbitals per hundred atoms out of each band. The formation energy is from the elements' crystals, with no correction. The quench is many orders of magnitude faster than any real melt's, and the glass has no hydrogen or pores, so a deposited film may be denser or lighter. This composition may crystallise or unmix when it is really melted. In tests r²SCAN-D3 lowered the potential's resting cells by 20 to 75 meV/atom, so the potential's structures are approximate.", "check_against_measurements": "None of these values has been checked against measurements.", "atoms_in_the_cell": {"Ga": 10, "Ge": 29, "S": 7, "Se": 33}, "shows_crystalline_order": false, "formation_energy_ev_per_atom": -0.259, "r2scan_gap_ev": 0.767, "r2scan_gap_without_tail_states_ev": 1.598, "hse06_gap_ev": 1.05, "hse06_gap_without_tail_states_ev": 1.982, "relaxation": {"converged": true, "steps": 17, "energy_change_ev": -2.442, "largest_force_left_ev_per_angstrom": 0.046}, "structure_from_the_learned_potential": {"cubic_cell_side_angstrom": 12.718, "positions_angstrom": {"Ga": [[3.897, 8.25, 10.968], [2.668, 6.75, 7.921], [0.06, 1.094, 0.615], [5.928, 1.522, 8.365], [7.595, 8.361, 12.623], [9.661, 5.811, 10.027], [10.028, 6.762, 2.595], [1.136, 12.344, 4.381], [0.386, 4.583, 12.633], [6.002, 1.627, 12.589]], "Ge": [[1.694, 3.171, 3.747], [3.704, 1.828, 4.678], [10.311, 9.483, 10.107], [2.681, 1.85, 10.272], [3.408, 10.687, 7.586], [1.06, 8.839, 2.131], [10.18, 2.154, 10.651], [9.401, 3.775, 4.572], [2.401, 0.351, 8.066], [11.38, 0.535, 7.419], [7.003, 4.629, 4.262], [6.264, 6.141, 2.461], [0.169, 10.148, 7.66], [7.503, 0.96, 2.687], [1.102, 11.089, 11.651], [11.279, 7.629, 6.204], [5.844, 2.518, 3.657], [10.572, 10.018, 2.994], [11.024, 4.157, 6.522], [5.588, 7.669, 5.713], [3.952, 4.9, 11.254], [1.877, 4.902, 1.923], [5.888, 10.979, 7.152], [10.262, 12.024, 10.828], [6.574, 11.419, 1.899], [12.573, 8.277, 11.072], [4.258, 5.284, 1.088], [0.563, 4.794, 5.367], [8.411, 0.463, 6.41]], "S": [[11.51, 2.814, 12.543], [0.82, 0.832, 6.395], [6.607, 12.111, 5.344], [8.177, 6.414, 1.154], [4.035, 1.655, 7.021], [6.057, 5.514, 6.142], [11.453, 8.327, 1.546]], "Se": [[7.041, 8.882, 7.123], [4.611, 6.495, 9.443], [5.225, 8.392, 0.209], [11.605, 11.723, 0.243], [5.432, 12.055, 12.601], [8.222, 1.987, 0.636], [0.618, 7.823, 8.739], [9.468, 1.307, 4.105], [5.109, 2.681, 10.489], [2.258, 4.611, 7.009], [10.902, 4.603, 2.86], [2.233, 0.674, 12.384], [7.522, 2.664, 7.038], [9.429, 8.149, 4.463], [12.518, 12.033, 9.581], [3.664, 10.387, 9.951], [8.498, 3.864, 10.672], [3.298, 8.335, 6.202], [6.932, 12.158, 8.964], [5.706, 8.239, 3.429], [11.597, 2.744, 8.552], [1.955, 7.528, 12.231], [1.487, 6.73, 3.433], [8.527, 10.376, 0.835], [3.468, 12.293, 3.981], [0.188, 10.127, 4.35], [10.41, 9.662, 7.617], [4.625, 2.851, 1.542], [8.352, 7.96, 10.327], [11.455, 6.158, 11.642], [9.818, 6.001, 7.546], [1.707, 4.138, 10.556], [0.09, 1.44, 3.061]]}}, "structure_relaxed_by_dft": {"cubic_cell_side_angstrom": 12.718, "positions_angstrom": {"Ga": [[3.891, 8.516, 10.83], [2.796, 6.698, 7.948], [0.136, 1.083, 0.647], [5.944, 1.28, 8.169], [7.561, 8.355, 12.684], [9.708, 5.819, 9.967], [9.952, 6.78, 2.6], [0.932, 12.353, 4.382], [0.565, 4.537, 12.617], [5.844, 1.546, 12.503]], "Ge": [[1.565, 3.323, 3.881], [3.613, 1.838, 4.566], [10.554, 9.462, 10.359], [2.337, 2.088, 10.122], [3.631, 10.73, 7.199], [0.782, 9.009, 2.471], [9.874, 2.16, 10.77], [9.315, 3.849, 4.552], [2.228, 0.246, 7.907], [11.102, 0.302, 7.773], [6.872, 4.614, 4.187], [6.14, 6.198, 2.466], [0.373, 10.07, 7.821], [7.358, 0.927, 2.534], [1.826, 11.166, 11.802], [11.215, 7.58, 6.161], [5.721, 2.529, 3.483], [10.102, 10.034, 2.994], [11.071, 3.949, 6.532], [5.666, 7.63, 5.71], [4.679, 4.902, 11.241], [1.922, 5.033, 2.02], [6.221, 10.868, 7.017], [10.628, 11.853, 11.308], [6.351, 11.305, 2.077], [12.589, 7.966, 10.785], [4.225, 5.389, 1.018], [0.49, 5.101, 5.421], [8.734, 0.588, 6.225]], "S": [[11.736, 2.785, 12.388], [0.45, 0.769, 6.404], [7.268, 11.809, 5.245], [8.05, 6.432, 1.161], [3.907, 1.595, 6.909], [5.888, 5.444, 6.05], [11.26, 8.418, 1.621]], "Se": [[7.088, 8.674, 7.272], [4.692, 6.756, 9.425], [5.176, 8.506, 0.118], [12.036, 11.547, 0.65], [5.387, 11.981, 12.649], [7.951, 2.29, 0.635], [0.578, 7.552, 8.507], [9.353, 1.429, 3.886], [4.935, 2.208, 10.218], [2.375, 4.651, 6.903], [10.778, 4.586, 2.766], [2.313, 0.951, 12.341], [7.436, 2.559, 6.879], [9.227, 7.991, 4.538], [0.137, 11.65, 9.955], [3.702, 10.604, 9.732], [8.347, 4.071, 10.605], [3.37, 8.416, 6.248], [7.161, 12.034, 8.854], [5.647, 8.313, 3.448], [11.338, 2.608, 8.697], [1.822, 7.978, 12.11], [1.477, 6.83, 3.584], [8.47, 10.352, 0.933], [3.262, 12.305, 3.885], [12.706, 10.161, 4.596], [10.598, 9.67, 7.88], [4.396, 2.872, 1.411], [8.566, 7.988, 10.434], [11.48, 6.047, 11.692], [9.823, 5.899, 7.485], [2.178, 4.539, 10.766], [0.031, 1.565, 3.075]]}}, "run_times": ["a learned potential's quench at 0.5 K/ps in LAMMPS, 4 melts to a run, 4 runs (400 atoms): 7,527 to 7,670 s each on 4 vCPUs (AMD EPYC).", "a learned potential's quench of 6 small cells in LAMMPS (79 atoms): 335 s on 4 vCPUs (AMD EPYC).", "r²SCAN-D3 relaxation, 6 runs (77 to 80 atoms): 99 to 265 s each on 16 vCPUs (AMD EPYC, Intel Xeon).", "r²SCAN-D3 single point, 6 runs (77 to 80 atoms): 8 to 15 s each on 16 vCPUs (AMD EPYC).", "HSE06 single point, 6 runs (77 to 80 atoms): 23 to 38 s each on 16 vCPUs (AMD EPYC)."]}